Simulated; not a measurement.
{"formula": "LiAlP2Se6", "space_group": "C2", "property": "orbital make-up of the electronic states", "method": {"name": "r²SCAN+rVV10, with Löwdin's projections of the states", "program": "our DFT code", "known_error": "In our tests on 61 crystals, our DFT code and VASP agreed within 0.05 eV on a centre and 1 point on a share nine times in ten, but another choice of orbitals often changes a share by 10 to 60% of itself, and typically moves a centre by 0.1 eV, or by 0.3 for an early metal's d and 0.7 for a metal's p."}, "notes": ["Our DFT code projects the states on free atoms' orbitals, made orthogonal by Löwdin's method, and our own script averages over energy, so counts and shares are approximate.", "A shell's centre is the mean energy of the middle 80% of its filled states, over all its element's atoms, and its marks are the means around their 10% and 90% points. Its count includes its share of the bonds, so a formally empty shell has one too.", "Energies are from the valence-band top, and states are counted down to −17 eV. A shell may have gaps between its marks, so its centre is a mean and needn't be a level. Weight in a distant band can pull a mark far out, and the centre too.", "The shares of the highest filled and the lowest empty state are means over any states that are degenerate with them. Those within 0.3 eV can differ, since a flatter band nearby can outweigh that state.", "The rest of the states lies in shells that aren't named, such as most elements' outer s, or in no orbital, as between the atoms. Most metals' empty p shells aren't projected on, so their neighbours' counts and shares take in part of that weight.", "These states are calculated without spin–orbit coupling, which would split Se 4p.", "The remaining notes are on the crystal's structure and ground state.", "The gap in r²SCAN+rVV10 is typically 20 to 30% too narrow, by our tests."], "values": {"filled_shells": {"Al 3p": {"electrons_per_atom": 1.8, "centre_eV": null, "lower_mark_eV": null, "upper_mark_eV": -1.7}, "P 3p": {"electrons_per_atom": 3.0, "centre_eV": null, "lower_mark_eV": null, "upper_mark_eV": -2.3}, "Se 4p": {"electrons_per_atom": 4.4, "centre_eV": -2.25, "lower_mark_eV": -5.8, "upper_mark_eV": -0.4}}, "shares_within_0.3_eV_of_the_valence_band_top_percent": {"Se 4p": 95, "P 3p": 1, "the rest": 3}, "shares_within_0.3_eV_of_the_conduction_band_bottom_percent": {"Se 4p": 48, "P 3p": 16, "Al 3p": 1, "the rest": 35}, "shares_of_the_highest_filled_state_percent": {"Se 4p": 96, "the rest": 4}, "shares_of_the_lowest_empty_state_percent": {"Se 4p": 46, "P 3p": 19, "Al 3p": 3, "the rest": 32}}, "structure": {"cell": {"a": 6.278, "b": 10.882, "c": 7.049, "beta": 106.73}, "sites": [["Li", "2a", 0, 0, 0], ["Al", "2a", 0, 0.6659, 0], ["P", "4c", 0.053, 0.3329, 0.1631], ["Se", "4c", 0.2301, 0.5078, 0.249], ["Se", "4c", 0.2327, 0.6702, 0.7534], ["Se", "4c", 0.2424, 0.8205, 0.2474]], "relaxed_in": "r²SCAN+rVV10", "starting_structure": "a guess, made by putting other elements into another crystal's structure, and relaxing or resizing it with learned potentials"}, "ground_state": {"method": "r²SCAN+rVV10", "program": "our DFT code", "energy_above_hull_meV_per_atom": 0, "magnetic_order": "none"}, "notes_on_the_results": {"notes": ["Part of Al 3p lies far down, among the s bands, which pull its lower mark down to −13.8 eV, and can pull its centre too, which comes out at −6.07 eV, so neither is given as a value.", "Part of P 3p lies far down, among the s bands, which pull its lower mark down to −13.0 eV, and can pull its centre too, which comes out at −6.25 eV, so neither is given as a value."]}, "run_times": {"this_property": ["Our DFT code, r²SCAN+rVV10 single point with density of states (10 atoms, 100 k-points, 968-point k-mesh for the density of states): 40 s on 16 vCPUs (AMD EPYC)."]}}